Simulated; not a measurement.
{"series": "Adsorption of compounds of Hf on amorphous Si₃N₄ with 4.3 NH₂ and 4.3 NH per nm²", "what_changes": "the ligands", "about": "These values are gathered from the members' own records, and the series may have further members that aren't given here. A pair of members is compared in the methods that have both. The methods disagree on it if two put it in opposite orders, each by more than any stated margin, and it's otherwise too close to tell if one is within that margin. Signs are counted likewise. A percentage is null where the mean size is within the margin. Agreement between methods doesn't show that they're right.", "quantities": [{"quantity": "adsorption energy, in eV", "methods_and_checks": ["Plane-wave PAW DFT, with one adsorbate in a periodic slab's cell. A learned potential proposed the poses, r²SCAN+rVV10 relaxed the best, and the other functionals took its lowest structure, which they relaxed again on metals and left as it was elsewhere, so another form may be lower in them. Each value is for the lowest structure found in which the adsorbate stays whole, counted from the clean slab and the free adsorbate, and is negative for binding. A member that reacted in every start, or in effect in its lowest structure, is missing. Reactions weren't searched for and no barrier was calculated, so a member with no remark on a lower product may be only metastable too. Members can also differ in their cell, as each one's coverage shows, and unlike surfaces in their slab's thickness and in how fully they're ended."], "members": [{"member": "HfF4", "note": "0.9 per nm²; Hf bonded to the surface's N at 2.37 Å, hydrogen-bonded; counted from a metastable form of the clean slab; its class is unchecked against measurements", "r²SCAN+rVV10": -2.2, "rev-vdW-DF2": -1.89, "RPBE-D3": -1.74, "HSE06-D3": -2.2, "ωB97M-V": -2.26}, {"member": "HfCl4", "note": "0.9 per nm²; Hf bonded to the surface's N at 2.32 Å, hydrogen-bonded; counted from a metastable form of the clean slab; its class is unchecked against measurements", "r²SCAN+rVV10": -2.07, "rev-vdW-DF2": -1.84, "RPBE-D3": -1.83, "HSE06-D3": -2.35, "ωB97M-V": -2.29}, {"member": "HfBr4", "note": "0.9 per nm²; Hf bonded to the surface's N at 2.32 Å, hydrogen-bonded; counted from a metastable form of the clean slab; the search also met a lower product of a reaction, at -2.29 eV in r²SCAN+rVV10; its class is unchecked against measurements", "r²SCAN+rVV10": -2.03, "rev-vdW-DF2": -1.78, "RPBE-D3": -1.86, "HSE06-D3": -2.45, "ωB97M-V": -2.3}, {"member": "HfI4", "note": "0.9 per nm²; Hf bonded to the surface's N at 1.97 Å, hydrogen-bonded, with 1 N–H bond of the slab opened; counted from a metastable form of the clean slab; its class is unchecked against measurements", "r²SCAN+rVV10": -2.3, "rev-vdW-DF2": -2.06, "RPBE-D3": -2.2, "HSE06-D3": -2.91, "ωB97M-V": -2.56}, {"member": "Hf(OMe)4", "note": "0.9 per nm²; Hf bonded to the surface's N at 2.24 Å, hydrogen-bonded; counted from a metastable form of the clean slab; counted from the monomer, though its vapour can be largely dimers; its class is unchecked against measurements", "r²SCAN+rVV10": -2.27, "rev-vdW-DF2": -1.97, "RPBE-D3": -1.94, "HSE06-D3": -2.27, "ωB97M-V": -2.33}, {"member": "HfCp2Cl2", "note": "0.9 per nm²; no bond to the surface; counted from a metastable form of the clean slab; its class is unchecked against measurements", "r²SCAN+rVV10": -0.95, "rev-vdW-DF2": -0.85, "RPBE-D3": -0.98, "HSE06-D3": -1.11, "ωB97M-V": -1.07}, {"member": "HfCp2Me2", "note": "0.9 per nm²; no bond to the surface; counted from a metastable form of the clean slab; its class is unchecked against measurements", "r²SCAN+rVV10": -0.86, "rev-vdW-DF2": -0.73, "RPBE-D3": -0.83, "HSE06-D3": -0.98, "ωB97M-V": -0.98}, {"member": "Hf(OEt)4", "note": "0.4 per nm²; Hf bonded to the surface's N at 2.25 Å, hydrogen-bonded; counted from a metastable form of the clean slab; counted from the monomer, though its vapour can be largely dimers; its class is unchecked against measurements", "r²SCAN+rVV10": -2.23, "rev-vdW-DF2": -1.92, "RPBE-D3": -1.91, "HSE06-D3": -2.26, "ωB97M-V": -2.36}, {"member": "Hf(MeCp)2Me(OMe)", "note": "0.4 per nm²; no bond to the surface; counted from a metastable form of the clean slab; its class is unchecked against measurements", "r²SCAN+rVV10": -1.0, "rev-vdW-DF2": -0.86, "RPBE-D3": -1.03, "HSE06-D3": -1.15, "ωB97M-V": -1.13}, {"member": "Hf(NMe2)4", "note": "0.9 per nm²; Hf bonded to the surface's N at 2.33 Å, with 2 Si–N bonds of the slab opened; counted from a metastable form of the clean slab; its class is unchecked against measurements", "r²SCAN+rVV10": -1.71, "rev-vdW-DF2": -1.43, "RPBE-D3": -1.7, "HSE06-D3": -1.73, "ωB97M-V": -1.74}, {"member": "HfCp(NMe2)3", "note": "0.9 per nm²; Hf bonded to the surface's N at 2.35 Å, with 1 Hf–N bond much stretched, with 2 Si–N bonds of the slab opened; counted from a metastable form of the clean slab; its class is unchecked against measurements; its own record has a doubt", "r²SCAN+rVV10": -1.55, "rev-vdW-DF2": -1.29, "RPBE-D3": -1.57, "HSE06-D3": -1.55, "ωB97M-V": -1.68}, {"member": "Hf(OiPr)4", "note": "0.4 per nm²; Hf bonded to the surface's N at 2.28 Å, with 1 Hf–O bond much stretched, with 2 Si–N bonds of the slab opened; counted from a metastable form of the clean slab; counted from the monomer, though its vapour can be largely dimers; its class is unchecked against measurements; its own record has a doubt", "r²SCAN+rVV10": -1.99, "rev-vdW-DF2": -1.69, "RPBE-D3": -1.74, "HSE06-D3": -2.06, "ωB97M-V": -2.14}, {"member": "Hf(NEtMe)4", "note": "0.4 per nm²; Hf bonded to the surface's N at 2.41 Å, with 2 Si–N bonds of the slab opened; counted from a metastable form of the clean slab; its class is unchecked against measurements", "r²SCAN+rVV10": -1.65, "rev-vdW-DF2": -1.4, "RPBE-D3": -1.66, "HSE06-D3": -1.7, "ωB97M-V": -1.7}, {"member": "Hf(OtBu)4", "note": "0.4 per nm²; Hf bonded to the surface's N at 2.39 Å, hydrogen-bonded; counted from a metastable form of the clean slab; its class is unchecked against measurements", "r²SCAN+rVV10": -1.49, "rev-vdW-DF2": -1.12, "RPBE-D3": -1.28, "HSE06-D3": -1.53, "ωB97M-V": -1.7}, {"member": "Hf(NEt2)4", "note": "0.4 per nm²; no bond to the surface; counted from a metastable form of the clean slab; its class is unchecked against measurements", "r²SCAN+rVV10": -1.15, "rev-vdW-DF2": -0.96, "RPBE-D3": -1.16, "HSE06-D3": -1.26, "ωB97M-V": -1.28}], "agreement": {"margin": 0.05, "all methods": {"on_each_member's_sign": {"agree": 15, "disagree": 0}, "on_each_pair's_order": {"agree": 85, "disagree": 7, "too_close_to_tell": 13}}, "rev-vdW-DF2 against r²SCAN+rVV10": {"on_each_member's_sign": {"agree": 15, "disagree": 0}, "on_each_pair's_order": {"agree": 97, "disagree": 0, "too_close_to_tell": 8}, "mean_difference": 0.244, "mean_absolute_difference_as_percent_of_the_mean_size": 14.4, "mean_absolute_difference_in_changes_between_members_as_percent_of_their_mean_size": 14.5}, "RPBE-D3 against r²SCAN+rVV10": {"on_each_member's_sign": {"agree": 15, "disagree": 0}, "on_each_pair's_order": {"agree": 92, "disagree": 2, "too_close_to_tell": 11}, "mean_difference": 0.135, "mean_absolute_difference_as_percent_of_the_mean_size": 8.7, "mean_absolute_difference_in_changes_between_members_as_percent_of_their_mean_size": 30.6}, "HSE06-D3 against r²SCAN+rVV10": {"on_each_member's_sign": {"agree": 15, "disagree": 0}, "on_each_pair's_order": {"agree": 91, "disagree": 6, "too_close_to_tell": 8}, "mean_difference": -0.137, "mean_absolute_difference_as_percent_of_the_mean_size": 8.1, "mean_absolute_difference_in_changes_between_members_as_percent_of_their_mean_size": 29.7}, "ωB97M-V against r²SCAN+rVV10": {"on_each_member's_sign": {"agree": 15, "disagree": 0}, "on_each_pair's_order": {"agree": 90, "disagree": 0, "too_close_to_tell": 15}, "mean_difference": -0.138, "mean_absolute_difference_as_percent_of_the_mean_size": 8.1, "mean_absolute_difference_in_changes_between_members_as_percent_of_their_mean_size": 14.2}}}]}